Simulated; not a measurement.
{"formula": "ZrPt7Ge2", "space_group": "I4/mmm", "property": "plasma frequency and Fermi velocity", "method": {"name": "r²SCAN", "program": "The DFT code and BoltzTraP2 26.3.1", "known_error": "In our tests on 28 metals, its plasma frequencies missed the measured ones by 13% in the median and were mostly too high, most of all in the magnets Fe and FeSn, at 1.7 and 2.6 times the measured."}, "notes": ["BoltzTraP2 interpolated the bands from 157 irreducible k-points. The sums over the Fermi surface are at 300 K, without spin–orbit coupling. The plasma frequency is Drude's, unscreened. All electrons are taken to have one mean free path λ, which isn't calculated. Correlations that make electrons heavier are left out."], "structure": {"cell": {"a": 4.029, "c": 20.274}, "sites": [["Zr", "2a", 0, 0, 0], ["Pt", "2b", 0, 0, 0.5], ["Pt", "4d", 0, 0.5, 0.25], ["Pt", "8g", 0, 0.5, 0.0991], ["Ge", "4e", 0, 0, 0.3254]], "relaxed_in": "r²SCAN", "starting_structure": "a guess, made by putting other elements into another crystal's structure, and relaxing or resizing it with learned potentials"}, "values": {"plasma_frequency_eV": 4.2, "rms_fermi_velocity_1e5_m_per_s": 6.64, "resistivity_times_mean_free_path_1e-16_ohm_m2": 19.9, "lowest_plasma_frequency_eV": 3.8, "highest_plasma_frequency_eV": 4.39, "resistivity_times_mean_free_path_along_best_axis_1e-16_ohm_m2": 18.9, "resistivity_times_mean_free_path_along_worst_axis_1e-16_ohm_m2": 22.2}, "ground_state": {"method": "r²SCAN", "program": "dft", "energy_above_hull_meV_per_atom": 0, "magnetic_order": "none"}, "notes_on_the_results": {"notes": ["The plasma frequency is 4.39 eV in the ab plane and 3.80 along c, with a root mean square of 4.20. On their own k-mesh, these sums have 0.25 states per eV and atom at the Fermi level.", "The resistivity times λ is 18.9 × 10⁻¹⁶ Ω m² in the ab plane and 22.2 along c, with a harmonic mean of 19.9."]}, "run_times": {"this_property": ["r²SCAN single point with band energies (10 atoms, 256 k-points, bands at 60 k-points): 19 s on 4 vCPUs (AMD EPYC).", "r²SCAN single point with band energies, 2 runs (10 atoms, 256 k-points): 11 s (bands at 157 k-points) and 17 s (bands at 320 k-points) on 16 vCPUs (AMD EPYC).", "BoltzTraP2, band interpolation and Boltzmann transport, 2 runs (10 atoms, 7 bands): 8 s (60 irreducible k-points) and 10 s (157 irreducible k-points) on 4 vCPUs (AMD EPYC).", "Together these used 9.9 vCPU-minutes."]}}